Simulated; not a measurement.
{"formula": "Y6Cu8P8O3", "space_group": "C222", "property": "Bader charges", "method": {"name": "r²SCAN, with Bader's analysis of the density", "program": "our DFT code", "known_error": "In our tests on over 100 crystals, our DFT code's and VASP's mean charges of an element differed by 0.01 e in the median, and by about 0.3 e at most, in perchlorates, where our DFT code's match a calculation with all the electrons."}, "notes": ["Sites are numbered by element in the order of the structure's list, and are given only where an element's atoms differ by 0.05 e or more.", "A Bader charge is not an oxidation state: in a salt it's usually smaller, and in an alloy it also counts how the atoms share the space.", "Our own script averages the atoms' charges, and gives any maximum of the density on a bond between two like atoms of a non-metal or metalloid to those atoms.", "Electrons between the atoms, as in an electride, count as an atom's unless the density has a maximum there."], "structure": {"cell": {"a": 5.446, "b": 26.042, "c": 5.445}, "sites": [["Y", "4k", 0.25, 0.25, 0.2501], ["Y", "8l", 0.2328, 0.4524, 0.7672], ["Cu", "4g", 0, 0.1525, 0], ["Cu", "4g", 0, 0.3484, 0], ["Cu", "4h", 0, 0.1558, 0.5], ["Cu", "4h", 0, 0.3475, 0.5], ["P", "8l", 0.2417, 0.1014, 0.2585], ["P", "8l", 0.248, 0.2936, 0.7528], ["O", "2a", 0, 0, 0], ["O", "2b", 0, 0.5, 0], ["O", "2c", 0.5, 0, 0.5]], "relaxed_in": "r²SCAN", "starting_structure": "a guess, made by putting other elements into another crystal's structure, and relaxing or resizing it with learned potentials"}, "values": {"mean_charges_e": {"Y": 1.94, "Cu": 0.17, "P": -1.09, "O": -1.44}, "charges_of_unlike_sites_e": {"Y1": 1.76, "Y2": 2.03, "P1": -1.19, "P2": -0.99, "O1": -1.46, "O2": -1.39, "O3": -1.46}, "mean_basin_volumes_Å3": {"Y": 14.5, "Cu": 12.2, "P": 20.3, "O": 13.1}}, "ground_state": {"method": "r²SCAN", "program": "our DFT code", "energy_above_hull_meV_per_atom": 69, "magnetic_order": "none"}, "run_times": {"this_property": ["Our DFT code, r²SCAN single point with Bader charges (25 atoms, 270 k-points): 93 s on 16 vCPUs (Intel Xeon)."]}}